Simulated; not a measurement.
{"property": "ideal tensile strength", "host": "Cu", "host_structure": "fcc", "load": "tension along [1 1 0]", "guest": "Pd on 1 of 16 Cu sites", "cell": "Cu15Pd", "series": ["The ideal strength of fcc Cu in tension along [1 1 0], with a guest on 1 of 16 Cu sites", "The ideal strength of fcc Cu in tension along [1 1 0], by its share of Pd on Cu sites"], "definition": "The crystal is stretched along [1 1 0], which is z, with its atoms and the other five stresses relaxed. The x axis is along [0 0 1]. The guests form an ordered, neutral superlattice, whether or not so much would dissolve. Its planes of guests can set the peak, so a random solution's strength may be quite different. The ideal strength is the first peak of the true stress against the engineering strain, along a path that keeps the cell's periodicity and the symmetry that the load leaves. It is an upper bound for a crystal with no defects, and real ones usually fail far below it.", "method": "r²SCAN, PBEsol and RPBE each relaxed the crystal and followed its own path, in VASP 6.6.1 (a patched build), in a cell of 16 atoms with 729 k-points and Methfessel–Paxton smearing of 0.5 eV. All values are from plane waves to 600 eV and the PAW datasets Cu_GW and Pd_sv_GW. Stresses were corrected for the basis's Pulay stress. An optimiser of ours relaxed whatever the load's symmetry leaves free, until what was left should change the stress by about 1% or 0.02 GPa, though a point, even the peak, can be some 6% high where the crystal is about to give way. The highest point was then nudged, within that symmetry, and relaxed again more tightly. A fall of under 2% or 0.12 GPa isn't counted as a peak. The peak is the highest calculated point, so its strain can be off by half a step, and its stress can be about 2% low. The runs had no spin, and at the highest stress a start from parallel moments found no lower state. With no load, the cell was also relaxed from a shake, which found nothing over 0.015 eV lower. The pure host's path, on its own usual k-mesh, was tested near its highest stress, and further back if it was unstable there. The test took the phonons by finite displacements (Phonopy), at the 32 wavevectors of a supercell of 32 atoms with 288 k-points, and long waves in every direction from the elastic constants under that stress. It misses instabilities at other wavevectors, and any that has healed by that strain. Wavevectors are in the conventional cell's reciprocal vectors. There is no spin–orbit coupling, zero-point motion or temperature.", "known_errors": "Values of this sort haven't been checked against measurements. In a sample of cases, a finer k-mesh with less smearing moved most peaks by under 1%, but several metals' by up to 7%. Where a curve pauses, the mesh can also decide whether that pause counts as the first peak, and so change the value severalfold. Single points in a second code, our DFT code, on the same structures gave most peak stresses within 2%, and all over 1 GPa within 6%. A metal's first slope is less certain than its peak. In tests of a metal with a guest, the finer mesh moved changes from the pure host of under 20% by up to 2 percentage points, so a smaller change means little.", "peak_stress_GPa": {"r2SCAN": 5.32, "PBEsol": 5.57, "RPBE": 4.38}, "strain_at_the_peak_percent": {"r2SCAN": 7.5, "PBEsol": 7.5, "RPBE": 7.5}, "how_the_path_ends": {"r2SCAN, PBEsol and RPBE": "The stress passes through a smooth peak."}, "earlier_instability": "Whether a distortion that the path forbids sets in earlier wasn't tested. In r²SCAN, in the pure host, no tested phonon or long wave is clearly unstable at a strain of 6.2%, where the stress is 98% of its highest.", "pure_host_peak_stress_on_the_same_k_points_GPa": {"r2SCAN": 5.43, "PBEsol": 5.67, "RPBE": 4.43}, "agreement_on_the_change": "Every method is within 2 percentage points of zero.", "unstrained_crystal": {"space_group": "Im-3m (229)", "conventional_cell_to_which_the_indices_refer_as_a_mean_over_the_supercell": {"r2SCAN": {"a_ang": 3.599}, "PBEsol": {"a_ang": 3.587}, "RPBE": {"a_ang": 3.696}}, "volume_that_the_guest_adds_good_to_about_1_r2SCAN_ang3": 4.0, "structure_r2SCAN": {"cell_ang": [[3.599, 0.0, 5.09], [3.599, -5.09, 0.0], [3.599, 5.09, 0.0]], "atoms_ang": ["Cu 1.823 1.289 1.289", "Cu 3.599 2.545 2.545", "Cu 5.376 3.801 3.801", "Cu 1.823 -1.289 1.289", "Cu 3.599 0.000 2.512", "Cu 5.422 1.289 3.801", "Cu 3.599 2.512 0.000", "Cu 3.599 -2.545 2.545", "Cu 5.422 -1.289 3.801", "Cu 3.599 0.000 0.000", "Cu 5.376 1.289 1.289", "Cu 5.376 -3.801 3.801", "Cu 3.599 -2.512 0.000", "Cu 5.376 -1.289 1.289", "Cu 7.199 0.000 2.578", "Pd 0.000 0.000 0.000"]}}, "path_r2SCAN": {"columns": ["strain_percent", "stress_GPa", "energy_meV_per_atom", "volume_change_percent", "strain_along_x_percent", "strain_along_y_percent", "the_Cu–Cu_bond_that_stretches_most_ang"], "rows": ["0.0 | 0.03 | 0.0 | 0.0 | 0.0 | 0.0 | 2.512", "1.0 | 1.45 | 0.6 | 0.3 | -0.8 | 0.1 | 2.542", "2.5 | 3.13 | 3.1 | 0.7 | -2.1 | 0.3 | 2.588", "5.0 | 4.79 | 10.3 | 1.2 | -4.3 | 0.8 | 2.666", "6.2 | 5.21 | 14.6 | 1.4 | -5.6 | 1.1 | 2.706", "7.5 | 5.32 | 19.2 | 1.5 | -6.9 | 1.4 | 2.747", "8.8 | 5.17 | 23.7 | 1.6 | -8.2 | 1.8 | 2.786", "10.0 | 4.66 | 27.8 | 1.5 | -9.9 | 2.4 | 2.827"]}, "path_PBEsol_strain_percent_and_stress_GPa": "0.0 0.07; 1.0 1.49; 2.5 3.26; 5.0 5.02; 6.2 5.42; 7.5 5.57; 8.8 5.43; 10.0 4.9", "path_RPBE_strain_percent_and_stress_GPa": "0.0 0.03; 1.0 1.17; 2.5 2.52; 5.0 3.89; 6.2 4.25; 7.5 4.38; 8.8 4.27; 10.0 3.93", "at_the_highest_stress_r2SCAN": {"space_group": "Fmmm (69)", "stresses_xx_yy_zz_yz_xz_xy_GPa_tension_positive": [0.01, 0.0, 5.32, 0.0, 0.0, 0.0], "bonds_in_the_cell_with_their_lengths_unstrained_and_here_ang": ["2 Cu–Cu: 2.51 to 2.75", "4 Cu–Cu: 2.58 to 2.79", "4 Cu–Cu: 2.55 to 2.74", "4 Cu–Cu: 2.51 to 2.68", "2 Cu–Pd: 2.58 to 2.72", "2 Cu–Cu: 2.51 to 2.56", "4 Cu–Cu: 2.51 to 2.55", "7 more sets", "16 Cu–Cu: 2.55 to 2.52", "8 Cu–Cu: 2.51 to 2.47", "8 Cu–Cu: 2.58 to 2.53"], "structure": {"cell_ang": [[3.351, 0.0, 5.472], [3.351, -5.162, 0.0], [3.351, 5.162, 0.0]], "atoms_ang": ["Cu 1.711 1.308 1.397", "Cu 3.351 2.581 2.736", "Cu 4.992 3.854 4.075", "Cu 1.711 -1.308 1.397", "Cu 3.351 0.000 2.747", "Cu 5.063 1.308 4.075", "Cu 3.351 2.565 0.000", "Cu 3.351 -2.581 2.736", "Cu 5.063 -1.308 4.075", "Cu 3.351 0.000 0.000", "Cu 4.992 1.308 1.397", "Cu 4.992 -3.854 4.075", "Cu 3.351 -2.565 0.000", "Cu 4.992 -1.308 1.397", "Cu 6.703 0.000 2.725", "Pd 0.000 0.000 0.000"]}}, "run_times": ["r²SCAN relaxation of the crystal, in VASP, 2 runs (1 atoms): 19 to 227 s each on 16 vCPUs (AMD EPYC).", "r²SCAN relaxations of the crystal with its guest, in VASP (16 atoms): 1,953 s on 32 vCPUs (AMD EPYC).", "r²SCAN relaxations along the path, in VASP, 4 runs (16 atoms): 1,296 to 2,125 s each on 32 vCPUs (AMD EPYC, Intel Xeon).", "r²SCAN relaxations along the path, in VASP, 3 runs (1 atoms): 494 to 1,448 s each on 16 vCPUs (AMD EPYC).", "r²SCAN phonons and stiffness of the unstrained crystal, in VASP (32 atoms): 7,975 s on 32 vCPUs (AMD EPYC).", "r²SCAN phonons and stiffness of the strained crystal, in VASP (32 atoms): 3,327 s on 32 vCPUs (AMD EPYC).", "r²SCAN single point at the peak, and a trial of moments, in VASP (16 atoms): 1,269 s on 32 vCPUs (Intel Xeon).", "PBEsol relaxation of the crystal, in VASP (16 atoms): 175 s on 32 vCPUs (AMD EPYC).", "PBEsol relaxations along the path, in VASP, 3 runs (16 atoms): 804 to 1,764 s each on 32 vCPUs (AMD EPYC, Intel Xeon).", "PBEsol relaxation of the crystal, in VASP (1 atoms): 31 s on 16 vCPUs (AMD EPYC).", "PBEsol relaxations along the path, in VASP (1 atoms): 369 s on 16 vCPUs (AMD EPYC).", "RPBE relaxation of the crystal, in VASP (16 atoms): 592 s on 32 vCPUs (Intel Xeon).", "RPBE relaxations along the path, in VASP, 3 runs (16 atoms): 1,394 to 1,623 s each on 32 vCPUs (AMD EPYC, Intel Xeon).", "RPBE relaxation of the crystal, in VASP (1 atoms): 19 s on 16 vCPUs (AMD EPYC).", "RPBE relaxations along the path, in VASP (1 atoms): 271 s on 16 vCPUs (AMD EPYC)."]}